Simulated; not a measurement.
{"formula": "FrAl5S8", "space_group": "C2/m", "property": "Bader charges", "method": {"name": "r²SCAN, with Bader's analysis of the density", "program": "our DFT code", "known_error": "In our tests on over 100 crystals, our DFT code's and VASP's mean charges of an element differed by 0.01 e in the median, and by about 0.3 e at most, in perchlorates, where our DFT code's match a calculation with all the electrons."}, "notes": ["A Bader charge is not an oxidation state: in a salt it's usually smaller, and in an alloy it also counts how the atoms share the space.", "Our own script averages the atoms' charges, and gives any maximum of the density on a bond between two like atoms of a non-metal or metalloid to those atoms.", "The values leave out spin–orbit coupling.", "The remaining notes are on the crystal's structure and ground state.", "Nearly all the compounds of Fr from which the hull is built are copies of like elements' compounds, so a missing competing phase is likelier than usual.", "The gap in r²SCAN is typically 20 to 30% too narrow, by our tests."], "values": {"mean_charges_e": {"Fr": 0.83, "Al": 2.36, "S": -1.58}, "mean_basin_volumes_Å3": {"Fr": 33.9, "Al": 4.8, "S": 27.2}}, "structure": {"cell": {"a": 17.947, "b": 3.57, "c": 8.874, "beta": 104.49}, "sites": [["Fr", "2a", 0, 0, 0], ["Al", "2d", 0, 0.5, 0.5], ["Al", "4i", 0.1557, 0, 0.4654], ["Al", "4i", 0.2061, 0, 0.8439], ["S", "4i", 0.0789, 0, 0.648], ["S", "4i", 0.2601, 0, 0.345], ["S", "4i", 0.3296, 0, 0.0159], ["S", "4i", 0.4143, 0, 0.6672]], "relaxed_in": "r²SCAN", "starting_structure": "a guess, made by putting other elements into another crystal's structure, with its cell estimated from like compounds, by learned potentials and a fit to DFT's volumes"}, "ground_state": {"method": "r²SCAN", "program": "our DFT code", "energy_above_hull_meV_per_atom": 49, "magnetic_order": "none"}, "run_times": {"this_property": ["Our DFT code, r²SCAN single point with Bader charges (14 atoms, 192 k-points): 12 s on 16 vCPUs (Intel Xeon)."]}}